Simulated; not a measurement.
{"property": "how strain changes a point defect's energies", "host": "zircon-type HfSiO4", "formula": "HfSiO4", "defect": "a vacancy of O paired with a vacancy of Si", "symbol": "v_O–v_Si", "method": "Plane-wave PAW DFT, in a supercell of 180 sites with one k-point away from Γ, Gaussian smearing of 0.01 eV and no symmetry, at 0 K and without vibrations, dispersion or spin–orbit coupling. Each charge starts from its own lowest site, structure and spin, which a search of many sites, rebonded shapes and random moves had found in r²SCAN and HSE06, without strain and with an older build. HSE06 relaxed the atoms to 0.005 eV/Å without strain, and to 0.01 at each strain of the series. DD-r²SCAN and r²SCAN each moved the atoms again, without strain. Each method has its own lattice and elastic constants, and its cutoff's middle is 510 eV in HSE06, 570 eV in DD-r²SCAN and 570 eV in r²SCAN. DD-r²SCAN is a dielectric-dependent global hybrid on r²SCAN, whose 26.9% of exact exchange is the inverse of r²SCAN's optical permittivity. Each relaxed cell was searched for lower electronic states, with an open shell's net spin held. A strained one starts from the unstrained structure and magnetic order, so another form may come lower under strain. Dipoles come from the stress less the perfect supercell's, averaged over the defect's own symmetry. Charged formation energies have Kumagai and Oba's correction, with r²SCAN's static permittivity and its slope in the strain. Their dipoles take the band edge's own slope, in place of the program's estimated offset.", "known_error": "Against measurements, and as a share of their mean size, HSE06 missed the volumes of 12 dopants in Si, Ge, GaAs and diamond by 20% on average, the pressure shifts of 16 levels in Si, Ge, GaAs and InP by 19%, and the traceless dipoles of 6 defects in Si and diamond by 26%, with every clear sign right. Most of those levels' shifts are largely the band's own. No other host was checked, and so no oxide or nitride.", "definitions": "Strain and stress are positive in tension. The conventional cell's a lies along x and its b in the plane of x and y, and tensors are listed as xx, yy, zz, yz, xz and xy. The elastic dipole is minus the formation energy's slope in the strain, with the atoms' chemical potentials fixed. The relaxation volume is that energy's slope in the pressure, where 1 Å³ is 6.24 meV/GPa. It's the crystal's change of volume at a fixed number of sites. An atom's listed neighbours are only its nearest, and may leave out bonds that are over about a tenth longer. So these volumes and the series leave out the new site that a vacancy's atom may take elsewhere, which its formation volume and enthalpy would include. A charged defect's values depend on where its electrons go, and have the Fermi level tied to the valence band's top unless they name the conduction band. Where a strain splits either edge, dipoles and slopes take its mean, while the series takes the highest valence state and the lowest conduction one. Under biaxial strain the crystal is a film on the named plane with a free face, and under uniaxial stress a bar along the named direction with free sides, both by linear elasticity. Slopes are for the printed orientation under each equivalent plane or direction. The series takes at each sign the one that lowers the energy most, as if the defect could turn. Each charge is oriented and turned by itself, so the difference of two charges' printed slopes needn't be a level's. The values hold only for the printed form and its copies under the host's symmetry. Any form on an unlike site or along an unlike bond wasn't strained, though it can lie close in energy and have slopes of the other sign.", "notes": ["By the search it can also take the charge -4, +1 and +2, at which it wasn't strained.", "All the methods share a supercell and k-point that needn't have the host's symmetry. Where an unpaired electron has nearly equal orbitals to choose from, that can pick one or turn the dipole."], "host_crystal": {"space_group": "I4_1/amd", "a_b_c_Å": {"HSE06": [6.591, 6.591, 5.958], "DD-r²SCAN": [6.552, 6.552, 5.937], "r²SCAN": [6.581, 6.581, 5.971]}, "volume_per_atom_Å3": {"HSE06": 10.78, "DD-r²SCAN": 10.62, "r²SCAN": 10.78}, "bulk_modulus_GPa": {"HSE06": 231, "DD-r²SCAN": 248, "r²SCAN": 235}, "elastic_constants_in_HSE06_GPa": {"C11": 438, "C12": 66, "C13": 155, "C33": 507, "C44": 116, "C66": 53}, "band_gap_eV": {"HSE06": 7.24, "DD-r²SCAN": 8.67, "r²SCAN": 5.99}, "gap_under_pressure_meV_per_GPa": {"HSE06": 24.6, "DD-r²SCAN": 24.3, "r²SCAN": 24.8}, "dipole_to_add_per_unit_charge_for_the_conduction_band_in_HSE06_eV": [5.8, 5.8, 5.3, 0.0, 0.0, 0.0]}, "states": [{"charge": -2, "net_spin_μB": 0, "structure_in_HSE06": {"point_group_within_0.1_Å": "m", "in_words": "A site of Si, which in the perfect crystal has 4 neighbours at a mean 1.62 Å, is empty, with 3 O at 1.71 to 1.78 Å from its middle. A site of O, which in the perfect crystal has 3 neighbours at a mean 2.00 Å, is empty, with 2 Hf at 2.29 to 2.37 Å from its middle. The host's other largest moves are Hf by 0.39 Å.", "nearest_atoms_Å": ["O 1.31 -0.55 -1.64", "O -1.31 -0.55 -1.64", "O 0.00 -1.81 0.78", "Hf 0.01 2.86 0.95", "Hf 0.00 -0.80 2.44", "Hf 0.00 -0.60 -3.12"]}, "elastic_dipole_eV": {"HSE06": [4.7, 12.4, 11.4, -4.7, 0.0, 0.0], "DD-r²SCAN": [4.1, 12.2, 10.5, -5.0, 0.0, 0.0], "r²SCAN": [4.0, 11.3, 9.9, -4.6, 0.0, 0.0]}, "relaxation_volume_Å3": {"HSE06": 6.4, "DD-r²SCAN": 5.6, "r²SCAN": 5.6}, "relaxation_volume_with_the_Fermi_level_at_the_conduction_band_Å3": {"HSE06": -1.5, "DD-r²SCAN": -2.2, "r²SCAN": -2.4}, "slopes_of_the_formation_energy": {"meV_per_%_of_biaxial_strain": {"(0 0 1)": {"HSE06": -101, "DD-r²SCAN": -98, "r²SCAN": -91}}, "meV_per_%_of_strain_under_uniaxial_stress": {"[1 0 0]": {"HSE06": -8, "DD-r²SCAN": -4, "r²SCAN": -5}, "[0 1 0]": {"HSE06": -88, "DD-r²SCAN": -89, "r²SCAN": -82}}}}, {"charge": -3, "net_spin_μB": 1, "structure_in_HSE06": {"point_group_within_0.04_Å": "m", "in_words": "A site of Si, which in the perfect crystal has 4 neighbours at a mean 1.62 Å, is empty, with 3 O at 1.73 to 1.75 Å from its middle. A site of O, which in the perfect crystal has 3 neighbours at a mean 2.00 Å, is empty, with 2 Hf at 2.13 to 2.22 Å from its middle. The host's other largest moves are Hf by 0.40 Å. The largest moments, in μB, are 0.48 on Hf and 0.25 on Hf.", "nearest_atoms_Å": ["O -1.32 -0.57 -1.65", "O 1.31 -0.57 -1.65", "O 0.00 -1.82 0.72", "Hf 0.00 2.69 1.00", "Hf -0.01 -0.69 2.34", "Hf -0.01 -0.60 -3.12"]}, "elastic_dipole_eV": {"HSE06": [10.7, 10.5, 19.5, -2.3, 0.0, 0.0], "DD-r²SCAN": [10.3, 10.0, 18.8, -2.5, 0.0, 0.0], "r²SCAN": [9.9, 9.8, 18.0, -2.3, 0.0, 0.0]}, "relaxation_volume_Å3": {"HSE06": 8.7, "DD-r²SCAN": 7.8, "r²SCAN": 8.0}, "relaxation_volume_with_the_Fermi_level_at_the_conduction_band_Å3": {"HSE06": -3.2, "DD-r²SCAN": -3.8, "r²SCAN": -3.9}, "slopes_of_the_formation_energy": {"meV_per_%_of_biaxial_strain": {"(0 0 1)": {"HSE06": -93, "DD-r²SCAN": -89, "r²SCAN": -86}}, "meV_per_%_of_strain_under_uniaxial_stress": {"[1 0 0]": {"HSE06": -45, "DD-r²SCAN": -43, "r²SCAN": -41}, "[0 1 0]": {"HSE06": -43, "DD-r²SCAN": -41, "r²SCAN": -40}}}}], "levels": [{"transition": "(-2/-3)", "above_the_valence_band_eV": {"HSE06": 6.15, "DD-r²SCAN": 6.87, "r²SCAN": 5.2}, "growth_of_its_distance_from_the_valence_band_meV_per_GPa": {"HSE06": 14, "DD-r²SCAN": 14, "r²SCAN": 15}, "growth_of_its_distance_from_the_conduction_band_meV_per_GPa": {"HSE06": 10, "DD-r²SCAN": 10, "r²SCAN": 10}}], "agreement_of_the_methods": "Each of the defect's volumes and slopes has 3 methods. Of the 12 that aren't close to zero, they agree on every sign, and their range is a median 9% of the largest size. They agree on the order of the charges' volumes.", "series_in_HSE06": {"hydrostatic_pressure": {"volume_change_%": [-1.5, 0.0, 1.5], "pressure_GPa": [3.61, 0.0, -3.33], "band_gap_eV": [7.323, 7.238, 7.152], "charge_-2": {"change_in_formation_energy_meV": [115, 0, -155], "mean_distance_from_an_empty_site_of_Si_to_its_neighbours_Å": [1.707, 1.735, 1.763], "mean_distance_from_an_empty_site_of_O_to_its_neighbours_Å": [2.302, 2.328, 2.354]}, "charge_-3": {"change_in_formation_energy_meV": [163, 0, -204], "mean_distance_from_an_empty_site_of_Si_to_its_neighbours_Å": [1.706, 1.733, 1.761], "mean_distance_from_an_empty_site_of_O_to_its_neighbours_Å": [2.149, 2.175, 2.2]}, "(-2/-3)_above_the_valence_band_eV": [6.195, 6.148, 6.098]}, "biaxial_strain_on_(0 0 1)": {"strain_%": [-2.0, -1.0, 0.0, 1.0, 2.0], "stress_GPa": [-9.11, -4.33, 0.0, 3.88, 7.31], "volume_change_per_unit_strain": 1.39, "band_gap_eV": [7.374, 7.32, 7.238, 7.15, 7.062], "rise_of_the_valence_top_beyond_its_mean_slope_meV": [-2, 1, 0, 5, 11], "charge_-2": {"change_in_formation_energy_meV": [112, 76, 0, -130, -302], "mean_distance_from_an_empty_site_of_Si_to_its_neighbours_Å": [1.694, 1.716, 1.735, 1.753, 1.77], "mean_distance_from_an_empty_site_of_O_to_its_neighbours_Å": [2.286, 2.307, 2.328, 2.349, 2.372]}, "charge_-3": {"change_in_formation_energy_meV": [105, 68, 0, -127, -293], "mean_distance_from_an_empty_site_of_Si_to_its_neighbours_Å": [1.691, 1.713, 1.733, 1.751, 1.768], "mean_distance_from_an_empty_site_of_O_to_its_neighbours_Å": [2.138, 2.156, 2.175, 2.193, 2.21]}, "(-2/-3)_above_the_valence_band_eV": [6.14, 6.139, 6.148, 6.151, 6.156]}, "uniaxial_stress_along_[1 0 0]_unless_another_is_named": {"strain_%": [-1.0, 0.0, 1.0], "stress_GPa": [-4.05, 0.0, 3.74], "volume_change_per_unit_strain": 0.66, "band_gap_eV": [7.277, 7.238, 7.197], "charge_-2": {"direction": ["[1 0 0]", null, "[0 1 0]"], "change_in_formation_energy_meV": [-3, 0, -101], "mean_distance_from_an_empty_site_of_Si_to_its_neighbours_Å": [1.726, 1.735, 1.743], "mean_distance_from_an_empty_site_of_O_to_its_neighbours_Å": [2.335, 2.328, 2.355]}, "charge_-3": {"direction": ["[0 1 0]", null, "[1 0 0]"], "change_in_formation_energy_meV": [30, 0, -63], "mean_distance_from_an_empty_site_of_Si_to_its_neighbours_Å": [1.725, 1.733, 1.743], "mean_distance_from_an_empty_site_of_O_to_its_neighbours_Å": [2.153, 2.175, 2.17]}, "(-2/-3)_above_the_valence_band_eV": [6.18, 6.148, 6.185]}}, "run_times": ["HSE06 relaxation and search for lower states of the perfect supercell, in the DFT code (180 atoms): 38 s on one H200.", "HSE06 relaxation and search for lower states, in the DFT code, 2 runs (178 atoms): 35 to 40 s each on one H200.", "HSE06 relaxations and searches for lower states under strain of the perfect supercell, in the DFT code, 4 runs (180 atoms): 69 to 143 s each on one H200.", "HSE06 relaxations and searches for lower states under strain, in the DFT code, 2 runs (178 atoms): 220 to 255 s each on one H200.", "DD-r²SCAN relaxation and search for lower states of the perfect supercell, in the DFT code (180 atoms): 55 s on one H200.", "DD-r²SCAN relaxation and search for lower states, in the DFT code, 2 runs (178 atoms): 57 to 68 s each on one H200.", "r²SCAN relaxation and search for lower states of the perfect supercell, in the DFT code (180 atoms): 201 s on 16 vCPUs (AMD EPYC).", "r²SCAN relaxation and search for lower states, in the DFT code, 2 runs (178 atoms): 210 to 271 s each on 16 vCPUs (AMD EPYC, Intel Xeon)."]}